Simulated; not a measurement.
{"series": "Ordered monolayers: R–SH → RS* + H*; bare AlN(10-10); 4.32 molecules per nm²", "what_changes": "the tail", "about": "These values are gathered from the members' own records, and the series may have further members that aren't given here. A pair of members is compared in the methods that have both. The methods disagree on it if two put it in opposite orders, each by more than any stated margin, and it's otherwise too close to tell if one is within that margin. Signs are counted likewise. A percentage is null where the mean size is within the margin. Agreement between methods doesn't show that they're right.", "quantities": [{"quantity": "the energy of the equation, per molecule, in eV", "methods_and_checks": ["Plane-wave PAW DFT in VASP 6.6.1, at 0 K with no vibrations. rev-vdW-DF2 relaxed the structures, and r²SCAN+rVV10, optB88-vdW and BEEF-vdW are single points on those. These calculations missed our marks against measured monolayers, as their changes of work function are off by 69 to 87%, mostly too negative, and their energies are unchecked. A second, harder search of 55 random layers found a packing over 0.1 eV lower for 3 of them, by up to 0.3 eV (16%). It moved their changes of work function, which depend strongly on the packing, by about 0.14 eV (12%) on average, and by up to 1.6 eV."], "members": [{"member": "R = ethyl", "rev-vdW-DF2": -3.05, "r²SCAN+rVV10": -3.24, "optB88-vdW": -3.16, "BEEF-vdW": -2.79}, {"member": "R = butyl", "rev-vdW-DF2": -3.21, "r²SCAN+rVV10": -3.38, "optB88-vdW": -3.38, "BEEF-vdW": -2.96}, {"member": "R = pentafluorophenyl", "rev-vdW-DF2": -3.11, "r²SCAN+rVV10": -3.41, "optB88-vdW": -3.36, "BEEF-vdW": -2.83}, {"member": "R = phenyl", "rev-vdW-DF2": -3.2, "r²SCAN+rVV10": -3.39, "optB88-vdW": -3.38, "BEEF-vdW": -2.85}, {"member": "R = benzyl", "rev-vdW-DF2": -3.32, "r²SCAN+rVV10": -3.52, "optB88-vdW": -3.53, "BEEF-vdW": -3.0}, {"member": "R = octyl", "rev-vdW-DF2": -3.53, "r²SCAN+rVV10": -3.68, "optB88-vdW": -3.83, "BEEF-vdW": -3.27}, {"member": "R = 11-aminoundecyl", "rev-vdW-DF2": -3.93, "r²SCAN+rVV10": -4.09, "optB88-vdW": -4.37, "BEEF-vdW": -3.52}, {"member": "R = 11-hydroxyundecyl", "rev-vdW-DF2": -3.92, "r²SCAN+rVV10": -4.1, "optB88-vdW": -4.36, "BEEF-vdW": -3.49}, {"member": "R = undec-10-enyl", "rev-vdW-DF2": -3.77, "r²SCAN+rVV10": -3.95, "optB88-vdW": -4.18, "BEEF-vdW": -3.38}, {"member": "R = undecyl", "rev-vdW-DF2": -3.81, "r²SCAN+rVV10": -3.99, "optB88-vdW": -4.24, "BEEF-vdW": -3.36}, {"member": "R = 12,12,12-trifluorododecyl", "rev-vdW-DF2": -3.91, "r²SCAN+rVV10": -4.12, "optB88-vdW": -4.4, "BEEF-vdW": -3.48}, {"member": "R = biphenyl-4-yl", "rev-vdW-DF2": -3.6, "r²SCAN+rVV10": -3.82, "optB88-vdW": -3.91, "BEEF-vdW": -3.1}, {"member": "R = dodecyl", "rev-vdW-DF2": -3.9, "r²SCAN+rVV10": -4.08, "optB88-vdW": -4.36, "BEEF-vdW": -3.43}, {"member": "R = octadecyl", "rev-vdW-DF2": -4.4, "r²SCAN+rVV10": -4.58, "optB88-vdW": -5.07, "BEEF-vdW": -3.89}], "agreement": {"margin": 0.1, "all methods": {"on_each_member's_sign": {"agree": 14, "disagree": 0}, "on_each_pair's_order": {"agree": 70, "disagree": 1, "too_close_to_tell": 20}}, "r²SCAN+rVV10 against rev-vdW-DF2": {"on_each_member's_sign": {"agree": 14, "disagree": 0}, "on_each_pair's_order": {"agree": 76, "disagree": 0, "too_close_to_tell": 15}, "mean_difference": -0.192, "mean_absolute_difference_as_percent_of_the_mean_size": 5.3, "mean_absolute_difference_in_changes_between_members_as_percent_of_their_mean_size": 7.6}, "optB88-vdW against rev-vdW-DF2": {"on_each_member's_sign": {"agree": 14, "disagree": 0}, "on_each_pair's_order": {"agree": 77, "disagree": 0, "too_close_to_tell": 14}, "mean_difference": -0.348, "mean_absolute_difference_as_percent_of_the_mean_size": 9.6, "mean_absolute_difference_in_changes_between_members_as_percent_of_their_mean_size": 39.1}, "BEEF-vdW against rev-vdW-DF2": {"on_each_member's_sign": {"agree": 14, "disagree": 0}, "on_each_pair's_order": {"agree": 71, "disagree": 0, "too_close_to_tell": 20}, "mean_difference": 0.379, "mean_absolute_difference_as_percent_of_the_mean_size": 10.5, "mean_absolute_difference_in_changes_between_members_as_percent_of_their_mean_size": 23.7}}}, {"quantity": "the change of work function, in eV", "methods_and_checks": ["Plane-wave PAW DFT in VASP 6.6.1, at 0 K with no vibrations. rev-vdW-DF2 relaxed the structures, and r²SCAN+rVV10, optB88-vdW and BEEF-vdW are single points on those. These calculations missed our marks against measured monolayers, as their changes of work function are off by 69 to 87%, mostly too negative, and their energies are unchecked. A second, harder search of 55 random layers found a packing over 0.1 eV lower for 3 of them, by up to 0.3 eV (16%). It moved their changes of work function, which depend strongly on the packing, by about 0.14 eV (12%) on average, and by up to 1.6 eV."], "members": [{"member": "R = ethyl", "rev-vdW-DF2": -0.52, "r²SCAN+rVV10": -0.47, "optB88-vdW": -0.5, "BEEF-vdW": -0.38}, {"member": "R = butyl", "rev-vdW-DF2": -0.37, "r²SCAN+rVV10": -0.31, "optB88-vdW": -0.35, "BEEF-vdW": -0.24}, {"member": "R = pentafluorophenyl", "rev-vdW-DF2": 1.02, "r²SCAN+rVV10": 1.01, "optB88-vdW": 1.06, "BEEF-vdW": 1.19}, {"member": "R = phenyl", "rev-vdW-DF2": -0.28, "r²SCAN+rVV10": -0.23, "optB88-vdW": -0.26, "BEEF-vdW": -0.13}, {"member": "R = benzyl", "rev-vdW-DF2": -0.33, "r²SCAN+rVV10": -0.26, "optB88-vdW": -0.32, "BEEF-vdW": -0.2}, {"member": "R = octyl", "rev-vdW-DF2": -0.37, "r²SCAN+rVV10": -0.31, "optB88-vdW": -0.35, "BEEF-vdW": -0.23}, {"member": "R = 11-aminoundecyl", "rev-vdW-DF2": -0.59, "r²SCAN+rVV10": -0.55, "optB88-vdW": -0.57, "BEEF-vdW": -0.45}, {"member": "R = 11-hydroxyundecyl", "rev-vdW-DF2": -0.38, "r²SCAN+rVV10": -0.33, "optB88-vdW": -0.36, "BEEF-vdW": -0.24}, {"member": "R = undec-10-enyl", "rev-vdW-DF2": -0.14, "r²SCAN+rVV10": -0.06, "optB88-vdW": -0.12, "BEEF-vdW": 0.0}, {"member": "R = undecyl", "rev-vdW-DF2": -0.47, "r²SCAN+rVV10": -0.42, "optB88-vdW": -0.46, "BEEF-vdW": -0.34}, {"member": "R = 12,12,12-trifluorododecyl", "rev-vdW-DF2": 1.39, "r²SCAN+rVV10": 1.46, "optB88-vdW": 1.41, "BEEF-vdW": 1.53}, {"member": "R = biphenyl-4-yl", "rev-vdW-DF2": -0.65, "r²SCAN+rVV10": -0.62, "optB88-vdW": -0.63, "BEEF-vdW": -0.51}, {"member": "R = dodecyl", "rev-vdW-DF2": -0.43, "r²SCAN+rVV10": -0.37, "optB88-vdW": -0.41, "BEEF-vdW": -0.3}, {"member": "R = octadecyl", "rev-vdW-DF2": -0.5, "r²SCAN+rVV10": -0.45, "optB88-vdW": -0.48, "BEEF-vdW": -0.37}], "agreement": {"margin": 0.3, "all methods": {"on_each_member's_sign": {"agree": 7, "disagree": 0, "too_close_to_tell": 7}, "on_each_pair's_order": {"agree": 33, "disagree": 0, "too_close_to_tell": 58}}, "r²SCAN+rVV10 against rev-vdW-DF2": {"on_each_member's_sign": {"agree": 11, "disagree": 0, "too_close_to_tell": 3}, "on_each_pair's_order": {"agree": 33, "disagree": 0, "too_close_to_tell": 58}, "mean_difference": 0.0507, "mean_absolute_difference_as_percent_of_the_mean_size": 9.8, "mean_absolute_difference_in_changes_between_members_as_percent_of_their_mean_size": 4.1}, "optB88-vdW against rev-vdW-DF2": {"on_each_member's_sign": {"agree": 12, "disagree": 0, "too_close_to_tell": 2}, "on_each_pair's_order": {"agree": 33, "disagree": 0, "too_close_to_tell": 58}, "mean_difference": 0.02, "mean_absolute_difference_as_percent_of_the_mean_size": 3.8, "mean_absolute_difference_in_changes_between_members_as_percent_of_their_mean_size": 1.0}, "BEEF-vdW against rev-vdW-DF2": {"on_each_member's_sign": {"agree": 7, "disagree": 0, "too_close_to_tell": 7}, "on_each_pair's_order": {"agree": 33, "disagree": 0, "too_close_to_tell": 58}, "mean_difference": 0.139, "mean_absolute_difference_as_percent_of_the_mean_size": 26.2, "mean_absolute_difference_in_changes_between_members_as_percent_of_their_mean_size": 1.9}}}]}